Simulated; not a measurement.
{"film": "amorphous In–Ga–Zn oxide (In:Ga:Zn = 5:1:6)", "defect": "one added F", "series": "Added F atoms in amorphous In–Ga–Zn oxide (In:Ga:Zn = 5:1:6), from site to site", "method": "Plane-wave PAW DFT in our DFT code, at the one k-point (¼, ¼, ¼) and at the film's own fixed lattice. r²SCAN found the structures, with the middle of a smooth cutoff at 330 eV in the searches and then at 540 eV. HSE06, DD-PBE0 and HISS are single points at those structures, at 510 eV. DD-PBE0 has 1/ε∞ = 0.256 of exact exchange, by the film's calculated ε∞, and HISS is a double range-separated hybrid. An even number of electrons was relaxed without spin, and then tested for a lower magnetic state in r²SCAN, but not in the hybrids. \"HSE06, relaxed\" is no single point, but has each structure converged again in HSE06. At each charge DFT relaxed starting structures about the site. Where a first round of those gave a form of the wanted sort, with an even number of electrons, a learned potential proposed more. The lowest form of that sort was taken, which needn't be the lowest in the cell. Where hops were searched, it then settled, step by step, into any lower minimum that it reaches with its charge kept, either over less than 0.2 eV or, if that minimum is no hop away, by a way no higher than its lowest hop. The film wasn't annealed about it. Only the ion F⁻ was searched, between the film's atoms or in the place of an O that it pushes out. The first starts lay within about 3.5 Å of the chosen O, and were followed wherever they relaxed to. A hop moves the defect by over 1.5 Å, or changes which anions are bonded to each other. It keeps its charge all the way, and in r²SCAN has a barrier back of at least 0.15 eV. Ways on which the charge leaves for a band weren't aimed at, and don't count. A move of under 2.5 Å counts only if the ion both loses a metal and gains one. Changing places with an O was hardly searched. A hop may only cross the void that it's in, and leaving that can take several times as much, so the lowest doesn't show how mobile it is. A hop's barrier is r²SCAN's highest saddle over the start, with no zero-point energy or correction for images. Where it has several, those within 0.1 eV of that one were tested too, and some lower ones, as where its prefactor is large. Its rate adds the waiting time over any of them that lengthens the wait by a quarter or more in some method. An untested one may still be the slowest. A rate is along that one way, and counts no time in any minimum but the start. A hop's end may fall further. A single hop may be undone, so these aren't the activation energies of diffusion. Climbing-image nudged elastic bands (NEBs) ran towards the likeliest neighbouring minima. A saddle was sought at each hump, and any that converged was relaxed down both sides, until saddles, or NEBs with no hump, joined the two ends, or a few rounds had run. The lowest hops found are given, with each sort of end in turn. Rates are from harmonic transition-state theory with quantum modes and no thermal expansion, times Skodje and Truhlar's tunnelling factor for a parabolic barrier. A prefactor is one saddle's rate divided by exp(−barrier/kT), so it includes the zero-point energy, which the barrier leaves out. Every method's rate has r²SCAN's prefactor, in which any other mode within 15 cm⁻¹ of zero counts as 15. The modes are the whole cell's, at the lower cutoff. Structures and charges are r²SCAN's. A way that was still unjoined after a few rounds of NEBs was dropped, unless those put it under every joined hop, in which case more were run. In, Ga and Zn count as bonded to O, F or N within 2.65, 2.35 and 2.5 Å, and to Cl within 0.35 more. Two anions are bonded within 2.1 Å, or 2.3 with Cl. A metal's count of O leaves out an added O₂. Its bond to O is broken or made if it passes that length by 0.15 Å on both sides.", "film's_making": "The film is modelled by 7 cubic, periodic and stoichiometric cells of 162 atoms, with no surface and no hydrogen of their own. A learned potential cooled each from a melt, at 10 K/ps from 1,900 to 700 K, at no pressure. 1 more of this film's cells was dropped for beginning to crystallise. r²SCAN relaxed the cells to zero pressure, though a cube keeps a shear stress of about 1 GPa, and aged them: it put a vacancy (neutral, and +2) or a proton at each O, or a hydride beside each metal atom, relaxed, undid that and relaxed again, and kept any form that was over 0.04 eV lower with no O–O or metal–metal bond. A wider search can still find lower ones. A sputtered or ALD film isn't made so, and its structure may differ.", "known_errors": "At 14 sites of seven such defects in two compositions, r²SCAN's search was repeated with about twice the starts and paths. Two, of F and Cl in an O's place, found lower starts and hadn't ended. Of the others' 14 lowest barriers, eight stayed within 0.05 eV, and six fell, by 3 to 23%, so a lower hop is often missed. Converged again in cells four times as large, in r²SCAN at the lower cutoff, 13 barriers moved by 0.06 eV (root mean square; 4% of their mean), and one of them by about 20%. Another, which moves 26 atoms, didn't converge there. At the same structures, 94 r²SCAN barriers, none of them O₂'s, differed in VASP by 0.05 eV (root mean square; 4% of their mean), and the oxide ion's by 9%. Against the RPA at the same structures, 131 barriers of F, Cl, N₂ and the oxide ion differed by 8% in r²SCAN, 4% in HSE06, 5% in DD-PBE0 and 14% in HISS (root mean squares, over their mean of 1.3 eV). These defects' prefactors weren't tested, and nor was the harmonic approximation.", "lab_check": "We know of no measured barrier or rate that is surely this defect's, so these values are unchecked.", "cell": {"atoms": "In30 Ga6 Zn36 O90", "side_Å": 12.78, "film's_density_g/cm³": 6.14}, "site": "cell 5, site 148, an O that was chosen at random, apart from its cell's others", "charges": [{"charge": "−1", "start": {"it_is": "a fluoride ion", "its_anions": [{"atom": "F", "its_metals_(and_how_many_O_each_has)": "Zn at 2.02 Å (4 O), In at 2.05 Å (5 O)", "Bader_charge_e": -0.78}]}, "search": "42 relaxations at neighbouring places, 41 NEBs and 45 saddles, some of which may be the same", "hops": [{"hop": "F moves to another place", "its_move_Å": 4.08, "its_metals": {"kept": "none", "lost": "InZn", "gained": "Ga2Zn"}, "saddles_on_the_way": 2, "film's_change": {"furthest_move": "F by 4.08 Å", "move_over_0.5_Å": "1 F, 1 O and 1 Ga", "bonds_broken": "1 In–O"}, "saddle": {"its_unstable_mode_moves_most": "F", "its_anions": [{"atom": "F", "its_metals_(and_how_many_O_each_has)": "Ga at 2.02 Å (4 O), In at 2.05 Å (4 O)", "Bader_charge_e": -0.8}], "atoms_within_3.5_Å_of_the_moving_F_xyz": "F 0.00 0.00 0.00; Ga -2.02 -0.03 0.17; In 1.97 0.28 0.51; O -1.72 1.57 -0.81; O -1.49 -1.78 0.95; O 1.64 -1.85 0.96; Ga 0.07 -2.64 0.31; Zn -0.70 1.23 -2.41; O 2.45 0.22 -1.51; O 1.89 2.50 -0.12; O 0.31 -2.75 -1.58; O -2.84 -0.78 -1.33; O -0.01 -0.54 -3.25; In 1.88 -1.58 -2.29; Zn -1.98 2.63 0.77; O -2.84 0.90 1.60", "imaginary_wavenumber_cm⁻¹": 74}, "end": {"it_is": "a fluoride ion", "its_anions": [{"atom": "F", "its_metals_(and_how_many_O_each_has)": "Ga at 1.99 Å (4 O), Zn at 2.11 Å (4 O), Ga at 2.18 Å (4 O)", "Bader_charge_e": -0.82}]}, "end_over_the_start_eV": {"r²SCAN": 0.69, "HSE06": 0.73, "DD-PBE0": 0.74, "HISS": 0.81, "HSE06, relaxed": 0.72}, "barrier_eV": {"r²SCAN": 1.02, "HSE06": 1.05, "DD-PBE0": 1.06, "HISS": 1.14, "HSE06, relaxed": 1.06}, "barrier's_range_across_methods": {"eV": 0.12, "percent_of_their_mean": 11}, "zero-point_change_eV": 0.0, "other_saddles_that_slow_it": [{"over_r²SCAN's_highest_eV": {"r²SCAN": -0.05, "HSE06": -0.01, "DD-PBE0": -0.02, "HISS": -0.03}, "imaginary_wavenumber_cm⁻¹": 42, "zero-point_change_eV": 0.0, "prefactor_THz": {"100 °C": 2.2, "250 °C": 2.2, "400 °C": 2.2}}], "rates": {"100 °C": {"prefactor_THz": 0.72, "log10_of_the_rate_per_second": {"r²SCAN": -2.0, "HSE06": -2.4, "DD-PBE0": -2.5, "HISS": -3.6, "HSE06, relaxed": -2.6}, "range_in_decades": 1.6}, "250 °C": {"prefactor_THz": 0.72, "log10_of_the_rate_per_second": {"r²SCAN": 2.0, "HSE06": 1.6, "DD-PBE0": 1.6, "HISS": 0.8, "HSE06, relaxed": 1.5}, "range_in_decades": 1.2}, "400 °C": {"prefactor_THz": 0.72, "log10_of_the_rate_per_second": {"r²SCAN": 4.1, "HSE06": 3.9, "DD-PBE0": 3.9, "HISS": 3.2, "HSE06, relaxed": 3.8}, "range_in_decades": 0.9}}, "notes": ["Its rates count the other saddle given too, while the barrier and the prefactor beside them are those of r²SCAN's highest alone. A height over it is from single points at both saddles, as the search left them, with spin tested only at a narrow gap. Relaxed HSE06 takes HSE06's."]}, {"hop": "F moves to another place", "its_move_Å": 3.94, "its_metals": {"kept": "none", "lost": "InZn", "gained": "In2Zn"}, "saddles_on_the_way": 2, "film's_change": {"furthest_move": "F by 3.94 Å", "move_over_0.5_Å": "1 F, 1 O and 1 In", "bonds_broken": "1 In–O, 1 Ga–O and 2 Zn–O", "bonds_made": "1 In–O and 1 Zn–O"}, "saddle": {"its_unstable_mode_moves_most": "F", "its_anions": [{"atom": "F", "its_metals_(and_how_many_O_each_has)": "Zn at 1.96 Å (3 O), Zn at 2.17 Å (4 O), In at 2.50 Å (5 O)", "Bader_charge_e": -0.82}], "atoms_within_3.5_Å_of_the_moving_F_xyz": "F 0.00 0.00 0.00; Zn 0.60 1.23 -1.40; Zn -0.62 -0.81 1.92; Ga -0.07 -1.58 -1.82; O -1.75 -1.38 -1.08; In -2.42 0.53 -0.35; O 1.12 -0.05 2.29; O 1.40 -0.41 -2.34; O 1.89 2.06 -0.23; O -1.22 1.66 -1.91; O -2.30 0.17 1.77; Zn 2.56 0.90 1.26; O -1.01 -2.71 1.45; O 0.69 -3.16 -1.14", "imaginary_wavenumber_cm⁻¹": 105}, "end": {"it_is": "a fluoride ion", "its_anions": [{"atom": "F", "its_metals_(and_how_many_O_each_has)": "Zn at 2.05 Å (3 O), In at 2.35 Å (5 O), In at 2.36 Å (5 O)", "Bader_charge_e": -0.81}]}, "end_over_the_start_eV": {"r²SCAN": 0.24, "HSE06": 0.29, "DD-PBE0": 0.29, "HISS": 0.3, "HSE06, relaxed": 0.3}, "barrier_eV": {"r²SCAN": 1.24, "HSE06": 1.46, "DD-PBE0": 1.47, "HISS": 1.75, "HSE06, relaxed": 1.46}, "barrier's_range_across_methods": {"eV": 0.52, "percent_of_their_mean": 35}, "zero-point_change_eV": -0.07, "rates": {"100 °C": {"prefactor_THz": 12.0, "log10_of_the_rate_per_second": {"r²SCAN": -3.6, "HSE06": -6.7, "DD-PBE0": -6.8, "HISS": -10.6, "HSE06, relaxed": -6.6}, "range_in_decades": 7.0}, "250 °C": {"prefactor_THz": 9.1, "log10_of_the_rate_per_second": {"r²SCAN": 1.1, "HSE06": -1.1, "DD-PBE0": -1.2, "HISS": -3.9, "HSE06, relaxed": -1.1}, "range_in_decades": 5.0}, "400 °C": {"prefactor_THz": 8.1, "log10_of_the_rate_per_second": {"r²SCAN": 3.7, "HSE06": 2.0, "DD-PBE0": 1.9, "HISS": -0.2, "HSE06, relaxed": 2.0}, "range_in_decades": 3.9}}}], "barriers_of_the_other_hops_that_were_found,_in_r²SCAN_at_the_lower_cutoff_eV": [1.26, 1.3, 1.36, 1.73, 2.56], "notes": ["While its hops were searched, it settled 0.06 eV under the first search's lowest form, in r²SCAN, and they start from there.", "r²SCAN's search also met a minimum 0.34 eV under the start, with the defect 3.7 Å away and 5 of the atoms moved by over 0.5 Å."]}], "note_on_the_runs": "A run of rough relaxations has up to four, with the time of all and the steps of the longest.", "run_times": ["rough r²SCAN relaxations of a search, in our DFT code, 12 runs (163 atoms): 121 to 913 s each on 4 vCPUs (AMD EPYC, AMD EPYC 9755, Intel Xeon).", "rough r²SCAN bands, with their saddles and descents, in our DFT code, 41 runs (163 atoms): 348 to 5,932 s each on 4 vCPUs (AMD EPYC, AMD EPYC 9755, Intel Xeon).", "r²SCAN saddle search and single point, in our DFT code, 2 runs (163 atoms): 167 to 575 s each on 8 vCPUs (AMD EPYC, Intel Xeon).", "single points in HSE06, DD-PBE0, HISS, with the search for lower states, in our DFT code, 4 runs (163 atoms): 38 to 60 s each on one H100.", "HSE06 saddle search and single point, in our DFT code, 2 runs (163 atoms): 29 to 31 s each on one H100.", "r²SCAN relaxation and single point, in our DFT code, 2 runs (163 atoms): 222 to 415 s each on 8 vCPUs (Intel Xeon).", "HSE06 relaxation and single point, in our DFT code, 2 runs (163 atoms): 22 to 24 s each on one H100.", "the whole cell's rough r²SCAN force constants, by finite differences, in our DFT code, 4 runs (163 atoms): 185 to 276 s each on one H100.", "single points in r²SCAN, HSE06, DD-PBE0, HISS, with the search for lower states, in our DFT code, 2 runs (163 atoms): 46 to 63 s each on one H100."]}